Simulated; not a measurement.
{"formula": "NaAc2TaO6", "space_group": "P2_1/c", "property": "orbital make-up of the electronic states", "method": {"name": "r²SCAN, with Löwdin's projections of the states", "program": "our DFT code", "known_error": "In our tests on 61 crystals, our DFT code and VASP agreed within 0.05 eV on a centre and 1 point on a share nine times in ten, but another choice of orbitals often changes a share by 10 to 60% of itself, and typically moves a centre by 0.1 eV, or by 0.3 for an early metal's d and 0.7 for a metal's p."}, "notes": ["Our DFT code projects the states on free atoms' orbitals, made orthogonal by Löwdin's method, and our own script averages over energy, so counts and shares are approximate.", "A shell's centre is the mean energy of the middle 80% of its filled states, over all its element's atoms, and its marks are the means around their 10% and 90% points. Its count includes its share of the bonds, so a formally empty shell has one too.", "What a shell has below the lowest energy that is counted, as in the 2s bands of N, O and F, is left out, so its count can be short.", "Energies are from the valence-band top, and states are counted down to −12 eV. A shell may have gaps between its marks, so its centre is a mean and needn't be a level. Weight in a distant band can pull a mark far out, and the centre too.", "The shares of the highest filled and the lowest empty state are means over any states that are degenerate with them. Those within 0.3 eV can differ, since a flatter band nearby can outweigh that state.", "The rest of the states lies in shells that aren't named, such as most elements' outer s, or in no orbital, as between the atoms. Most metals' empty p shells aren't projected on, so their neighbours' counts and shares take in part of that weight.", "The d shell of Ac is wide enough to take in part of the neighbours' states, so its weight in the filled states can be too high.", "The f shell of Ac is empty in the free atom, so its count is mixed in from other states, and its weight in the filled states depends much on the projection.", "r²SCAN puts the empty f levels of Ac too low, so their share of the lowest empty states can be too high.", "These states are calculated without spin–orbit coupling, which would split Ta 5d.", "The remaining notes are on the crystal's structure and ground state.", "In a wide-gap oxide of Ti, V, Nb, Ta, Mo or W, the gap in r²SCAN is typically 0 to 15% below the measured edge of absorption, by our tests."], "structure": {"cell": {"a": 5.834, "b": 6.024, "c": 10.107, "beta": 124.97}, "sites": [["Na", "2a", 0, 0, 0], ["Ac", "4e", 0.2369, 0.0511, 0.7479], ["Ta", "2d", 0.5, 0, 0.5], ["O", "4e", 0.1772, 0.181, 0.4549], ["O", "4e", 0.2666, 0.726, 0.4437], ["O", "4e", 0.3672, 0.0374, 0.2707]], "relaxed_in": "r²SCAN", "starting_structure": "a guess, made by putting other elements into another crystal's structure, and relaxing or resizing it with learned potentials"}, "values": {"filled_shells": {"Ac 6d": {"electrons_per_atom": 1.1, "centre_eV": -2.19, "lower_mark_eV": -3.5, "upper_mark_eV": -0.7}, "Ac 5f": {"electrons_per_atom": 0.4, "centre_eV": -1.61, "lower_mark_eV": -3.3, "upper_mark_eV": -0.4}, "Ta 5d": {"electrons_per_atom": 2.3, "centre_eV": -3.09, "lower_mark_eV": -3.6, "upper_mark_eV": -2.3}, "O 2p": {"electrons_per_atom": 4.9, "centre_eV": -1.58, "lower_mark_eV": -3.3, "upper_mark_eV": -0.3}}, "shares_within_0.3_eV_of_the_valence_band_top_percent": {"O 2p": 93, "Ac 5f": 2, "Ac 6d": 2, "the rest": 4}, "shares_within_0.3_eV_of_the_conduction_band_bottom_percent": {"Ta 5d": 58, "O 2p": 16, "Ac 6d": 14, "Ac 5f": 7, "the rest": 5}, "shares_of_the_highest_filled_state_percent": {"O 2p": 94, "Ac 5f": 2, "Ac 6d": 1, "the rest": 3}, "shares_of_the_lowest_empty_state_percent": {"Ta 5d": 60, "O 2p": 13, "Ac 6d": 11, "Ac 5f": 11, "the rest": 5}}, "ground_state": {"method": "r²SCAN", "program": "our DFT code", "energy_above_hull_meV_per_atom": 0, "magnetic_order": "none"}, "run_times": {"this_property": ["Our DFT code, r²SCAN single point with density of states (20 atoms, 60 k-points, 630-point k-mesh for the density of states): 50 s on 16 vCPUs (AMD EPYC)."]}}